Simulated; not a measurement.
{"title": "Diffusion of Br through TiAl, as an interstitial", "series": ["Br in intermetallic compounds, between the sites", "Light impurities in TiAl, between the sites"], "method": "Plane-wave PAW DFT in VASP 6.6.1, in a neutral periodic cell of the ideal crystal, of fixed size, with no spin–orbit coupling. The supercells have no spin, though PBEsol tested the guest's main structures for a moment. The learned potentials PET-MAD-S 1.6 and PET-OMat-S 1.0 proposed structures and shaped the optimiser's steps, and give none of the values. r²SCAN relaxed them with quicker settings: a coarse 2×2×2 k-mesh, a smearing of 0.2 eV, a cutoff of 400 eV, and softer PAW datasets, some with fewer semicore shells. Those also gave the guest's force constants, by central differences with the host held still. Its final energies are single points at 500 eV, with the recommended or harder datasets, on a 5×5×4 mesh in the coarse mesh's density (Harris's energy), extrapolated from a smearing of 0.1 eV to none. For those each structure was given any symmetry that it had within 0.1 Å, and stretched to those datasets' lattice, which was relaxed at 800 eV. r²SCAN+rVV10, PBEsol and RPBE gave single points at those structures on the coarse mesh, stretched to each one's own lattice (for r²SCAN+rVV10 only to first order, by the pressure), and take r²SCAN's correction for the mesh and its force constants. Each relaxed its own gases and elements.", "search": "Between them the potentials found 17 forms and tried 136 paths. r²SCAN's runs on those that could matter numbered 24 for single points, 1 for relaxations and 5 for searches for saddles. Each new saddle that converged was followed down to its ends. Twenty random cases were searched again, harder and from another seed but with the same potentials. They gave no path that was over 0.02 eV (1%) lower. The guest may push out a host atom that stays near, but the crystal has no other defect. In a real film, grain boundaries are often much faster than the lattice.", "definitions": "A migration barrier is the highest saddle of the lowest path found on which the guest can travel without end in those directions, over its lowest form. Directions are on the conventional cell's three axes. The diffusivity is a lone interstitial's, from harmonic transition-state theory for each hop found, summed over the crystal's network of them. It counts only the guest's own vibrations, and leaves out the host's, tunnelling, recrossing, expansion, melting and changes of phase. The theory fails where a barrier is under a few kT, and an error of 0.1 eV is 0.75 decades at 400 °C. The activation energy and D₀ are those of the tangent to ln D against 1/kT. The permeability is the interstitials' steady flux times a film's thickness, with 1 bar of each named gas on one side and no guest on the other. It assumes a dilute solution, surfaces in equilibrium with the gases, and that no compound of the guest forms, so under a reactive gas it's only a coefficient, to be scaled down to the guest's real activity. A relaxation volume is the defect's swelling of the crystal at a fixed shape: the rise in the cell's pressure times its volume, over the bulk modulus for an even scaling of the perfect crystal. A free crystal's can differ much where the crystal is anisotropic or its atoms shift under pressure, and a small one even in sign. The strain energy is roughly what the even swelling would release, and hasn't been taken off.", "known_errors": "We found no sound measurement for this sort of guest and host, so these values are unchecked. In tests, a still finer mesh moved barriers by up to 0.04 eV (3%) in eight cases, harder datasets at 600 eV by up to 0.01 eV (1%) in six, and a self-consistent density by as much in five. The fine mesh's own correction can be 0.2 eV (about 10%), so the path that the coarse one chose may not be quite the lowest. The cell's size wasn't tested. Relaxation volumes come from the coarse mesh, and were up to 12% off for five interstitials, and probably about 20% for copper's vacancy, though one doubtful test gave 50%. A hop that seemed to lie well under the highest had only one single point, which can miss its top.", "doubts": ["In tests with spin in another program, r²SCAN gave this crystal moments, alone or around a vacancy, which are probably an error of that functional. These runs leave them out."], "host": {"name": "TiAl", "structure": "CuAu type", "space_group": "P4/mmm (123)", "r²SCAN lattice constants, Å": [2.812, 2.812, 4.065], "r²SCAN bulk modulus, under a uniform stretch with no relaxation, GPa": 121, "supercell": "96 sites, about 11 Å or more from their images", "formation energy, eV per atom": {"r²SCAN": -0.45, "r²SCAN+rVV10": -0.45, "PBEsol": -0.41, "RPBE": -0.4}, "r²SCAN mean Bader charges, e": {"Ti": 0.76, "Al": -0.76}}, "traps": "In r²SCAN, the Al vacancy binds this guest by 4.70 eV. In r²SCAN, the Ti vacancy binds this guest by 3.69 eV. With vacancies in equilibrium, r²SCAN has at most about 10^-14 of the guests as interstitials at 400 °C. So a measured diffusivity would be that much lower, unless the guest moves faster with vacancies, which wasn't calculated. Such traps lower the effective diffusivity, but not the steady permeation by interstitials.", "values": {"migration barrier in all three dimensions, eV": {"static": {"r²SCAN": 1.72, "r²SCAN+rVV10": 1.72, "PBEsol": 1.76, "RPBE": 1.61}, "with zero-point energies": {"r²SCAN": 1.7, "r²SCAN+rVV10": 1.71, "PBEsol": 1.75, "RPBE": 1.59}}, "agreement": "r²SCAN, r²SCAN+rVV10, PBEsol and RPBE put the lowest static barrier from 1.61 to 1.76 eV, a spread of 9% of r²SCAN's value.", "diffusivity in the fastest direction": {"direction, in r²SCAN at 400 °C": "along [0 0 1]", "log₁₀ D, with D in m²/s": {"100 °C": {"r²SCAN": -29.1, "r²SCAN+rVV10": -29.1, "PBEsol": -29.6, "RPBE": -27.5}, "400 °C": {"r²SCAN": -18.7, "r²SCAN+rVV10": -18.7, "PBEsol": -19.0, "RPBE": -17.9}, "800 °C": {"r²SCAN": -13.9, "r²SCAN+rVV10": -13.9, "PBEsol": -14.1, "RPBE": -13.4}}, "activation energy at 400 °C, eV": {"r²SCAN": 1.72, "r²SCAN+rVV10": 1.72, "PBEsol": 1.77, "RPBE": 1.61}, "log₁₀ D₀ at 400 °C, with D₀ in m²/s": {"r²SCAN": -5.9, "r²SCAN+rVV10": -5.9, "PBEsol": -5.8, "RPBE": -5.9}}, "diffusivity in the slowest direction": {"direction, in r²SCAN at 400 °C": "within the (0 0 1) plane", "log₁₀ D, with D in m²/s": {"100 °C": {"r²SCAN": -29.4, "r²SCAN+rVV10": -29.4, "PBEsol": -29.7, "RPBE": -27.9}, "400 °C": {"r²SCAN": -19.0, "r²SCAN+rVV10": -19.0, "PBEsol": -19.1, "RPBE": -18.2}, "800 °C": {"r²SCAN": -14.1, "r²SCAN+rVV10": -14.1, "PBEsol": -14.1, "RPBE": -13.6}}, "activation energy at 400 °C, eV": {"r²SCAN": 1.74, "r²SCAN+rVV10": 1.74, "PBEsol": 1.76, "RPBE": 1.62}, "log₁₀ D₀ at 400 °C, with D₀ in m²/s": {"r²SCAN": -5.9, "r²SCAN+rVV10": -5.9, "PBEsol": -5.9, "RPBE": -6.0}}, "log₁₀ of the permeability in the fastest direction, in atoms m⁻¹ s⁻¹": {"under Br₂": {"100 °C": {"r²SCAN": -59.0, "r²SCAN+rVV10": -56.7, "PBEsol": -49.9, "RPBE": -57.8}, "400 °C": {"r²SCAN": -24.8, "r²SCAN+rVV10": -23.5, "PBEsol": -19.7, "RPBE": -24.1}, "800 °C": {"r²SCAN": -8.8, "r²SCAN+rVV10": -8.0, "PBEsol": -5.6, "RPBE": -8.4}}, "under HBr and H₂": {"100 °C": {"r²SCAN": -66.7, "r²SCAN+rVV10": -64.3, "PBEsol": -57.5, "RPBE": -64.6}, "400 °C": {"r²SCAN": -29.2, "r²SCAN+rVV10": -27.9, "PBEsol": -24.1, "RPBE": -28.1}, "800 °C": {"r²SCAN": -11.8, "r²SCAN+rVV10": -10.9, "PBEsol": -8.5, "RPBE": -11.1}}}}, "the lowest form, in r²SCAN": {"form": "The guest lies 1.21 Å from the nearest site, which is one of Al. Site with no atom of its own within 0.7 Å: Al (1.2 Å from the guest). An atom of Al (2.3 Å from the guest) lies off the sites, or shares one.", "guest's nearest atoms' distances, Å": {"Al": [2.26, 2.93], "Ti": [2.41, 2.41, 2.41, 2.41]}, "guest's Bader charge, e": -1.32, "guest's Bader volume, Å³": 20.3, "quanta of the guest's vibrations, meV": [29, 29, 34], "relaxation volume, Å³": 29.9, "strain energy of the fixed cell, eV": 0.22, "atoms around the guest (x y z from it, Å)": "Al 0.00 0.00 -2.26; Ti -1.55 1.55 1.02; Ti -1.55 -1.55 1.02; Ti 1.55 1.55 1.02; Ti 1.55 -1.55 1.02; Al 0.00 0.00 2.93; Al -2.83 0.00 -1.30; Al 2.83 0.00 -1.30; Al 0.00 2.83 -1.30; Al 0.00 -2.83 -1.30"}, "the highest saddle for travel in all three dimensions, in r²SCAN": {"on a hop in which": "the guest moves 1.61 Å and an atom of Al moves 1.59 Å", "form": "The guest lies 1.41 Å from the nearest site, which is one of Ti. Sites with no atom of their own within 0.7 Å: Al (1.4 Å from the guest), Ti (1.4 Å from the guest). An atom of Al (2.2 Å from the guest) lies off the sites, or shares one. An atom of Ti (2.2 Å from the guest) lies off the sites, or shares one.", "guest's nearest atoms' distances, Å": {"Al": [2.22, 2.66, 2.66], "Ti": [2.25, 2.51, 2.51]}, "guest's Bader charge, e": -1.35, "guest's Bader volume, Å³": 20.8, "quanta of the guest's vibrations across the path, meV": [20, 39], "relaxation volume, Å³": 30.2, "strain energy of the fixed cell, eV": 0.22, "atoms around the guest (x y z from it, Å)": "Al 1.19 -1.19 -1.45; Ti -1.05 1.05 1.69; Ti -0.70 -2.16 1.07; Ti 2.16 0.70 1.07; Al -2.30 -0.84 -1.05; Al 0.84 2.30 -1.05; Al -2.07 2.07 -0.92; Ti -0.63 0.63 -3.00; Ti 2.18 -2.18 1.07; Al 0.75 -0.75 3.10"}, "path": {"about": "These hops can be repeated without end, with any steps between forms that differ by under 0.35 Å, which are taken to have no barrier and aren't listed. Energies here are r²SCAN's with the quicker settings, which can be 0.1 eV or more off, over form A, which is the lowest. A form with no energy wasn't fully relaxed in DFT, and its shape may be a learned potential's.", "forms": {"A": {"energy, eV": 0.0, "form": "The guest lies 1.21 Å from the nearest site, which is one of Al. Site with no atom of its own within 0.7 Å: Al (1.2 Å from the guest). An atom of Al (2.3 Å from the guest) lies off the sites, or shares one.", "guest's nearest atoms' distances, Å": {"Al": [2.26, 2.93], "Ti": [2.41, 2.41, 2.41, 2.41]}}, "B": {"energy, eV": null, "form": "The guest lies 1.07 Å from the nearest site, which is one of Al. Site with no atom of its own within 0.7 Å: Al (1.1 Å from the guest). An atom of Al (2.3 Å from the guest) lies off the sites, or shares one.", "guest's nearest atoms' distances, Å": {"Al": [2.27, 2.49, 2.49], "Ti": [2.46, 2.46]}}}, "hops": [{"from": "A", "to": "B", "in which": "the guest moves 1.61 Å and an atom of Al moves 1.59 Å", "top, eV": 1.78}, {"from": "B", "to": "B", "in which": "the guest moves 1.29 Å", "top, eV": 1.44}, {"from": "B", "to": "A", "in which": "the guest moves 1.61 Å and an atom of Al moves 1.59 Å", "top, eV": 1.78}]}, "run_times": ["a perfect crystal, relaxed in r²SCAN in VASP, 4 runs (1 to 2 atoms): 39 to 251 s each on 32 vCPUs (AMD EPYC).", "a perfect crystal, relaxed in PBEsol in VASP, 3 runs (1 to 2 atoms): 27 to 151 s each on 32 vCPUs (AMD EPYC, Intel Xeon).", "a perfect crystal, relaxed in RPBE in VASP, 3 runs (1 to 2 atoms): 27 to 138 s each on 32 vCPUs (AMD EPYC).", "a perfect crystal, relaxed in r²SCAN+rVV10 in VASP, 3 runs (1 to 2 atoms): 52 to 262 s each on 32 vCPUs (AMD EPYC).", "a reference gas, relaxed in r²SCAN in VASP, with its vibrations, 3 runs (2 atoms): 171 to 225 s each on 16 vCPUs (AMD EPYC).", "a reference gas, relaxed in PBEsol in VASP, with its vibrations, 3 runs (2 atoms): 78 to 195 s each on 16 vCPUs (AMD EPYC).", "a reference gas, relaxed in RPBE in VASP, with its vibrations, 3 runs (2 atoms): 80 to 177 s each on 16 vCPUs (AMD EPYC).", "a reference gas, relaxed in r²SCAN+rVV10 in VASP, with its vibrations, 3 runs (2 atoms): 389 to 766 s each on 16 vCPUs (AMD EPYC).", "single points in r²SCAN and r²SCAN+rVV10 in VASP, with Bader charges by critic2, and r²SCAN's levels on the fine mesh, 5 runs (96 to 97 atoms): 2,918 to 6,776 s each on 32 vCPUs (AMD EPYC, Intel Xeon).", "a PBEsol single point in VASP, on the coarse mesh, 5 runs (96 to 97 atoms): 480 to 837 s each on 16 vCPUs (AMD EPYC, Intel Xeon).", "a RPBE single point in VASP, on the coarse mesh, 5 runs (96 to 97 atoms): 558 to 659 s each on 16 vCPUs (AMD EPYC).", "a search for forms and paths with the learned potential PET-MAD-S 1.6, which only proposes structures (97 atoms): 804 s on 8 vCPUs (AMD EPYC).", "a search for forms and paths with the learned potential PET-OMat-S 1.0, which only proposes structures (97 atoms): 685 s on 8 vCPUs (Intel Xeon).", "the choice of the next runs, with any further paths from the learned potential PET-MAD-S 1.6, 7 runs: 2 to 3 s each on 4 vCPUs (AMD EPYC, Intel Xeon).", "a r²SCAN single point in VASP, to screen a proposed structure, 24 runs (97 atoms): 498 to 2,259 s each on 16 vCPUs (AMD EPYC, Intel Xeon).", "a r²SCAN relaxation in VASP, with the guest's force constants (97 atoms): 2,575 s on 32 vCPUs (AMD EPYC).", "a r²SCAN search for a saddle in VASP, with the guest's force constants and a descent to its ends, 5 runs (97 atoms): 997 to 9,216 s each on 32 vCPUs (AMD EPYC, Intel Xeon).", "PBEsol single points in VASP, with and without spin, 2 runs (97 atoms): 1,293 to 1,762 s each on 16 vCPUs (AMD EPYC)."]}